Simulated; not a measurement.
{"formula": "NbV3Ru4", "space_group": "P4/mmm", "property": "magnetocrystalline anisotropy and orbital moments", "method": {"name": "r²SCAN with spin–orbit coupling, in the projected form, by second variation, summed by tetrahedra", "program": "dft", "known_error": "On 20 ferromagnetic metals in our tests, given their measured structures and orders, it had the measured easy direction for 16 and the anisotropy constant within a factor of two for 10, but another order can reverse its sign. r²SCAN has no unique form for spins that can tilt. On 60 random magnets with small cells, in the DFT code but with smearing, older PAW data and coarser k-meshes, the spin–orbit part in its multicollinear form, which we trust less, differed from the projected form's by a median of 21%, and had the other sign for 6. In the projected form, second variation came within 10% of self-consistent runs for 56 of the 58 of those that had both."}, "notes": ["In the calculated order, spins are parallel out to 12.50 Å, and opposed in all of the V1–V1 pairs at 12.93 Å and in none at 13.18 Å. An element's sites are numbered as they come in the structure. The real crystal's pattern can be another.", "The anisotropy is for 0 K, and includes the dipolar energy. We haven't tested the orbital moments against measurements.", "The remaining notes are on the crystal's structure and ground state.", "r²SCAN can give a metal moments that are too large, or that the real one lacks, and can choose the wrong order."], "caution": "Some of these results are doubtful; see the notes after them.", "structure": {"cell": {"a": 2.946, "c": 12.925}, "sites": [["Nb", "1a", 0, 0, 0], ["V", "1b", 0, 0, 0.5], ["V", "2g", 0, 0, 0.2595], ["Ru", "2h", 0.5, 0.5, 0.1554], ["Ru", "2h", 0.5, 0.5, 0.3829]], "relaxed_in": "r²SCAN", "starting_structure": "a guess, made by putting other elements into another crystal's structure, and relaxing or resizing it with learned potentials"}, "values": {"anisotropy_constant_MJ_per_m3": -0.018, "anisotropy_energy_meV_per_magnetic_atom": -0.013, "easy_plane_at_right_angles_to": "c", "direction_is_clear_of_the_k_point_error": false, "orbital_moments_μB": {"spins along c": {"V1": 0.007, "Ru1": 0.003, "Ru2": 0.005}, "spins along a": {"V1": -0.001, "Ru1": 0.004, "Ru2": 0.005}}}, "ground_state": {"method": "r²SCAN", "program": "dft", "energy_above_hull_meV_per_atom": null, "magnetic_order": "antiferromagnetic", "kind_of_order_is_decided_in_this_method": false}, "notes_on_the_results": {"notes": ["Spin–orbit coupling is added to the collinear state by second variation. In r²SCAN the spin moments within atomic spheres are V1 ±0.62, V2 ±0.14, Ru1 ±0.05, Ru2 ±0.06 μB.", "The spins come out lying in the plane at right angles to c. Along c they cost 0.0127 meV per magnetic atom more, so K = −0.0181 MJ/m³, to within about 0.0128 from the k-points and how they are summed. K is too near its error, so which direction is easier isn't settled.", "In meV per magnetic atom, the energy along a less that along c is made of +0.0110 from spin–orbit coupling in second variation with smearing, −0.0180 from removing the smearing and −0.0057 from the dipolar fields between the atoms (without a sample's shape). Half the change in each element's spin–orbit energy is Nb −0.0021, V −0.0213, Ru +0.0317. That splits what two elements cause together equally between them, and would add up to the first part if second order were exact. The shares leave out what removing the smearing adds, so they are at best a rough guide to which element causes the anisotropy.", "Orbital moments are means over a site's atoms, projected on orthogonalised (Löwdin) atomic orbitals, in second variation, and positive where parallel to the atom's spin.", "The elements' parts nearly cancel, so second variation may be far off a self-consistent result.", "The dipolar part is summed over the spin density of the run without spin–orbit coupling. It leaves out each atom's field on itself, taking an atom to be all the points that lie nearest to it.", "In its projected form, r²SCAN sees the spin density only along the direction that is being tested, so a tilt of the spins away from that direction has no exchange field.", "The finest k-mesh has 1,296 points. The directions' energies are summed on it by tetrahedra, which have no smearing but converge more slowly with the k-mesh. The density, the spin and orbital moments and the elements' shares have a Gaussian smearing of 0.1 eV. The PAW data and the cutoff, of 495 eV, are the defaults of the DFT code.", "The remaining notes are on the crystal's structure and ground state.", "The magnetic order is undecided, since the lowest states are too close to rank with confidence.", "The energy above the hull isn't given."]}, "run_times": {"this_property": ["r²SCAN single point (16 atoms, 162 k-points, spin-polarised): 36 s on 4 vCPUs (Intel Xeon).", "NumPy and SciPy, dipolar sum over the spin density: 10 s on 4 vCPUs (Intel Xeon).", "r²SCAN single point with force-theorem magnetic anisotropy, continued from the converged state, 2 runs (16 atoms, 162 k-points, spin-polarised): 95 s and 5.6 min (1,296-point k-mesh for the non-self-consistent bands) on 4 vCPUs (Intel Xeon).", "Together these used 32 vCPU-minutes."]}}